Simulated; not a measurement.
{"formula": "CmHAt2", "space_group": "P6_3/mmc", "property": "altermagnetism and spin splitting", "method": {"name": "r²SCAN+rVV10", "program": "dft", "known_error": "Its classing of a given order agreed with a second analysis for all 137 antiferromagnets in our tests, so it is as sure as the calculated order and structure."}, "notes": ["The values leave out spin–orbit coupling.", "The remaining notes are on the crystal's structure and ground state.", "Nearly all the compounds of At and Cm from which the hull is built are copies of like elements' compounds, so a missing competing phase is likelier than usual.", "Spin–orbit coupling, left out unless a result names it, is strong in At. In our r²SCAN tests it raised four astatides' formation energies by 0.2 eV per At atom, lowered KAtF₄'s by as much, and narrowed the astatides' gaps by up to 0.9 eV.", "The gap in r²SCAN+rVV10 is typically 20 to 30% too narrow, by our tests.", "With spin–orbit coupling a gap in r²SCAN+rVV10 is usually too narrow, so it needn't be nearer the real one than the gap without.", "r²SCAN+rVV10 can choose the wrong magnetic order, or give one to a crystal that really has none."], "caution": "The crystal's structure or ground state is in some doubt; see the notes after the results.", "structure": {"cell": {"a": 4.112, "c": 15.984}, "sites": [["Cm", "2b", 0, 0, 0.25], ["H", "2c", "1/3", "2/3", 0.25], ["At", "4f", "1/3", "2/3", 0.61]], "relaxed_in": "r²SCAN+rVV10", "starting_structure": "a guess, made by putting other elements into another crystal's structure, with its cell estimated from like compounds, by learned potentials and a fit to DFT's volumes"}, "values": {"is_altermagnet": false, "largest_spin_moment_within_a_sphere_μB": 6.44}, "ground_state": {"method": "r²SCAN+rVV10", "program": "dft", "energy_above_hull_meV_per_atom": 0, "magnetic_order": "antiferromagnetic"}, "notes_on_the_results": {"notes": ["In the calculated order, spins are opposed in 2/3 of the Cm–Cm pairs at 4.11 Å. The real crystal's pattern can be another.", "It isn't an altermagnet, since a translation takes one spin's atoms to the other's, which makes the two spins' bands the same at every k-point. None of the orders that were searched is one.", "The remaining notes are on the crystal's structure and ground state.", "The ground state's band edges weren't searched for again with spin–orbit coupling, so its gap with that may be too wide."]}}